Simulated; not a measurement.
{"formula": "BaGeB2S6", "space_group": "P1", "property": "dielectric response", "method": {"name": "r²SCAN perturbation theory, at 0 K", "program": "dft", "known_error": "In our tests against measurements, in r²SCAN, electronic permittivities of main-group and closed-shell compounds were typically 4% too high (65 crystals), and static ones under 20 were 4% off (85, mostly measured at room temperature)."}, "notes": ["The indices and the reflectance, at normal incidence, hold well below the gap and above the vibrations, and the polarisability is by Clausius and Mossotti's relation. A single permittivity is a mean over directions, and the single index and the reflectance follow from the mean electronic permittivity. The principal indices are listed lowest first, and the birefringence is their spread.", "Tensors have x along a and y in the plane of a and b, and a Born tensor is that of the atom at its site's listed position, with a row for each direction of the field. An element's sites are numbered in the structure's order.", "The listed frequencies are harmonic, at Γ and transverse, with each degenerate set given once. Stability away from Γ wasn't calculated.", "The static permittivity is for a cell that keeps its shape, so it leaves out any part from a piezoelectric strain.", "The remaining notes are on the crystal's structure and ground state.", "The gap in r²SCAN is typically 20 to 30% too narrow, by our tests."], "caution": "Some of these results are doubtful; see the notes after them.", "values": {"static_permittivity": 10.4, "electronic_permittivity": 5.73, "ionic_permittivity": 4.7, "refractive_index": 2.39, "principal_refractive_indices": [2.344, 2.371, 2.465], "birefringence": 0.121, "reflectance_below_the_gap": 0.169, "electronic_polarisability_Å3_per_formula_unit": 29.0, "static_permittivity_tensor": [[9.55, 0.27, 0.96], [0.27, 10.4, 0.3], [0.96, 0.3, 11.3]], "electronic_permittivity_tensor": [[5.6, 0.04, 0.21], [0.04, 5.62, 0.02], [0.21, 0.02, 5.98]], "born_charges_e": [{"site": "Ba", "mean": 3.0, "tensor": [[2.95, 0.04, 0.07], [0.1, 3.01, 0.1], [-0.04, 0.22, 3.04]]}, {"site": "Ge", "mean": 2.82, "tensor": [[2.5, -0.02, -0.15], [-0.37, 2.82, -0.59], [0.45, 0.28, 3.13]]}, {"site": "B1", "mean": 1.76, "tensor": [[1.94, 0.34, 0.44], [-0.05, 1.66, 0.04], [-0.43, -0.49, 1.67]]}, {"site": "B2", "mean": 1.8, "tensor": [[1.64, -0.39, -0.24], [0.5, 1.99, 0.47], [0.09, -0.17, 1.78]]}, {"site": "S1", "mean": -1.66, "tensor": [[-1.78, -0.04, -0.5], [-0.17, -1.37, -0.16], [-0.18, 0, -1.83]]}, {"site": "S2", "mean": -1.55, "tensor": [[-1.15, -0.12, 0.02], [0, -1.52, 0.14], [0.07, 0.11, -1.97]]}, {"site": "S3", "mean": -1.56, "tensor": [[-1.62, -0.14, 0.23], [0.02, -1.42, 0.26], [0.24, 0.24, -1.64]]}, {"site": "S4", "mean": -1.6, "tensor": [[-1.37, -0.08, -0.06], [-0.3, -1.85, -0.35], [-0.3, -0.44, -1.57]]}, {"site": "S5", "mean": -1.5, "tensor": [[-1.9, 0.18, 0.2], [0.13, -1.33, -0.15], [0.22, 0.02, -1.27]]}, {"site": "S6", "mean": -1.51, "tensor": [[-1.19, 0.24, 0], [0.15, -2.0, 0.24], [-0.11, 0.23, -1.33]]}], "infrared_active_frequencies_cm-1": [73, 80, 89, 142, 153, 170, 179, 190, 192, 214, 240, 261, 276, 302, 319, 366, 387, 391, 397, 411, 427, 571, 582, 605, 629, 666, 699], "permittivity_that_each_adds": [0.8, 1.3, 0.61, 0.17, 0.24, 0.07, 0.1, 0.0, 0.07, 0.29, 0.11, 0.01, 0.0, 0.04, 0.02, 0.06, 0.08, 0.08, 0.03, 0.03, 0.05, 0.06, 0.19, 0.05, 0.13, 0.08, 0.05], "other_optical_frequencies_cm-1": [], "highest_polar_longitudinal_frequency_cm-1": 710}, "structure": {"cell": {"a": 5.808, "b": 5.972, "c": 6.098, "alpha": 103.01, "beta": 98.23, "gamma": 100.74}, "sites": [["Ba", "1a", 0, 0, 0], ["Ge", "1a", 0.5357, 0.7843, 0.3986], ["B", "1a", 0.3787, 0.5214, 0.799], ["B", "1a", 0.8047, 0.3826, 0.5618], ["S", "1a", 0.108, 0.2837, 0.5994], ["S", "1a", 0.2628, 0.562, 0.0903], ["S", "1a", 0.4233, 0.8278, 0.7372], ["S", "1a", 0.6011, 0.1292, 0.3068], ["S", "1a", 0.6758, 0.4229, 0.8352], ["S", "1a", 0.8702, 0.6635, 0.451]], "relaxed_in": "r²SCAN", "starting_structure": "a guess, made by putting other elements into another crystal's structure, and relaxing or resizing it with learned potentials"}, "ground_state": {"method": "r²SCAN", "program": "dft", "energy_above_hull_meV_per_atom": 0, "magnetic_order": "none"}, "notes_on_the_results": {"notes": ["The k-mesh may be coarse for the vibrations. It wasn't refined further, since a small error in their forces would change the static permittivity by under 4%.", "Of the 4.70 that the ions add to the mean permittivity, 1.30 comes from the vibration at 80 cm⁻¹ (kinetic energy 66% Ba and 22% S), 0.80 from that at 73 cm⁻¹ (64% Ba, 21% S and 12% Ge) and 0.61 from that at 89 cm⁻¹ (64% Ba, 22% S and 12% Ge). The polar vibrations' mean frequency, weighted by what each adds and taken over inverse squares, is 101 cm⁻¹.", "The lowest optical vibration's kinetic energy is 64% Ba, 21% S and 12% Ge, and the highest one's 88% B and 12% S."]}, "run_times": {"this_property": ["r²SCAN DFPT Γ-point phonons, permittivity and Born charges with their ground state (10 atoms, 48 k-points, further k-points of its own for the field's response): 49 s on 16 vCPUs (Intel Xeon)."]}}